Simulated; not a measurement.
{"formula": "Y2MgPtO6", "space_group": "P2_1/c", "property": "Bader charges", "method": {"name": "r²SCAN, with Bader's analysis of the density", "program": "our DFT code", "known_error": "In our tests on over 100 crystals, our DFT code's and VASP's mean charges of an element differed by 0.01 e in the median, and by about 0.3 e at most, in perchlorates, where our DFT code's match a calculation with all the electrons."}, "notes": ["A Bader charge is not an oxidation state: in a salt it's usually smaller, and in an alloy it also counts how the atoms share the space.", "Our own script averages the atoms' charges, and gives any maximum of the density on a bond between two like atoms of a non-metal or metalloid to those atoms.", "The values leave out spin–orbit coupling.", "The remaining notes are on the crystal's structure and ground state.", "In our tests on compounds of Rh, Ir, Pd, Pt or Au with oxygen or a halogen, the gap in r²SCAN was typically 30 to 50% narrower than HSE06's, which may itself be too wide."], "values": {"mean_charges_e": {"Y": 2.25, "Mg": 1.75, "Pt": 1.54, "O": -1.3}, "mean_basin_volumes_Å3": {"Y": 12.1, "Mg": 4.4, "Pt": 12.1, "O": 12.4}}, "structure": {"cell": {"a": 5.308, "b": 5.665, "c": 9.271, "beta": 124.46}, "sites": [["Y", "4e", 0.271, 0.0727, 0.7496], ["Mg", "2a", 0, 0, 0], ["Pt", "2d", 0.5, 0, 0.5], ["O", "4e", 0.1326, 0.0463, 0.2525], ["O", "4e", 0.2491, 0.6936, 0.0591], ["O", "4e", 0.3749, 0.1969, 0.06]], "relaxed_in": "r²SCAN", "starting_structure": "a guess, made by putting other elements into another crystal's structure, and relaxing or resizing it with learned potentials"}, "ground_state": {"method": "r²SCAN", "program": "our DFT code", "energy_above_hull_meV_per_atom": 20, "magnetic_order": "none"}, "run_times": {"this_property": ["Our DFT code, r²SCAN single point with Bader charges (20 atoms, 168 k-points): 11 s on 16 vCPUs (AMD EPYC)."]}}